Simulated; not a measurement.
{"material": "Fm-3m LiBr(100) on I4₁/amd HfSiO₄(101)", "family": "junctions of semiconductors and insulators", "design": {"substrate": "HfSiO4", "film": "LiBr", "fit": 1}, "method": "One abrupt interface between two stoichiometric slabs in vacuum, at 0 K, with the film strained to the substrate. Indices are on the axes of each space group's standard setting. Each crystal was relaxed beforehand in r²SCAN+rVV10 in VASP. The learned potential PET-MAD ranked its faces and endings, and with D3 chose the arrangement, and but for magnetic metals and some other magnets set the film's thinning and inner displacements and each slab's far face, which DFT holds as they are. r²SCAN+rVV10 in our DFT code (PAW, 480 eV, dipole correction) relaxed up to 6 Å on each side of the interface, and the same atoms of each slab alone, for up to three pairs of endings. The values are those of the pair with the highest work of separation less the cost of its two cuts, which is the potential's less what the bare slabs gain in DFT. Band edges are those of the unstrained bulk crystals in HSE06, plus any spin–orbit shift from r²SCAN in VASP, lined up by the atoms' potentials in each slab's middle, and followed to the interface along any field there.", "check_against_measurements": {"summary": "The valence offsets were compared with published measurements on 103 pairs, whatever face was measured, and the conduction offsets on 40, many of them derived from measured gaps. They were 0.91 and 0.93 eV off (root mean square). Half of the valence offsets were within 0.38 eV, but 19 missed by over 1 eV, and the worst by 3.9 eV. Sorted afterwards, those with a face that is said to be made neutral by a partly filled plane, or with a warning of a field, did no better than predicting no change, and those with a gap of over 6 eV were about 1.2 eV off. The work and the dipole are unchecked. About a fifth of the library was added after this comparison: most of its magnets, ordered alloys and semimetals, every crystal of over 24 atoms, and those with Pr, Nd or a noble gas.", "properties": {"valence offset": {"bar": "missed, with a mean error in a change of 0.92 eV, against a bar of 0.35 and 1.76 for predicting no change", "least_change_taken_as_resolved": "0.95 eV"}, "conduction offset": {"bar": "missed, with a mean error in a change of 0.70 eV, against a bar of 0.35 and 1.42 for predicting no change", "least_change_taken_as_resolved": "0.95 eV"}}}, "known_limit": "Our DFT code often warns that a k-mesh, which is shifted off Γ, lacks the crystal's symmetry. For 107 bulk crystals with that warning, the HSE06 gaps were within 0.1 eV of VASP's. Its effect on the slabs is untested.", "warnings": ["Nothing tests how far the two crystals would react in time, or whether this interface could be grown. Other faces, endings or oxygen contents can give very different values."], "caution": "Some of these results are doubtful; see the notes after them.", "substrate": {"formula": "HfSiO4", "space_group": "I4_1/amd", "lattice_lengths_A": [6.557, 6.557, 5.963], "face": "(101)", "cells_in_the_ending": 1, "outer_planes_before_relaxing": "Hf, O₃ at 0.4 Å, SiO at 1.1 Å, SiO at 2.2 Å", "on_the_relaxed_bare_face": "each element's outermost atom lies at a depth of 0.0 Å for O, 0.2 Å for Hf and 0.8 Å for Si", "hse06_gap_eV": 7.29, "r2scan_rvv10_gap_without_spin_orbit_coupling_eV": 6.06, "spin_orbit_coupling_included": true, "bare_ionisation_energy_eV": 7.26, "bare_electron_affinity_eV": -0.03}, "film": {"formula": "LiBr", "space_group": "Fm-3m", "lattice_lengths_A": [5.442, 5.442, 5.442], "face": "(100)", "cells_in_the_ending": 1, "outer_planes_before_relaxing": "LiBr, LiBr at 2.7 Å", "on_the_relaxed_bare_face": "each element's outermost atom lies at a depth of 0.0 Å for Br and 0.3 Å for Li", "note": "The lattice lengths are the unstrained crystal's, and the bare levels the strained film's.", "hse06_gap_eV": 6.13, "r2scan_rvv10_gap_without_spin_orbit_coupling_eV": 5.91, "spin_orbit_coupling_included": true, "bare_ionisation_energy_eV": 7.12, "bare_electron_affinity_eV": 0.99}, "fit": "6 cells of LiBr(100) on 3 of HfSiO₄(101), with [001] along [1-1-1], in 87.2 Å² and 264 atoms; the film is strained by +2.1% and −3.9% in the plane and +0.9% along its normal", "values": {"valence_offset_eV": 1.28, "conduction_offset_eV": 0.12, "work_of_separation_J_per_m2": 0.96, "shortest_distance_across_A": 1.83, "interface_dipole_eV": 1.14, "alignment": "between types I and II, as the two conduction edges are nearly level"}, "standard_errors": {}, "definitions": {"valence_offset_eV": "The film's valence edge less the substrate's.", "conduction_offset_eV": "The film's conduction edge less the substrate's.", "work_of_separation_J_per_m2": "The energy to part the interface into two relaxed slabs, with the film still strained.", "shortest_distance_across_A": "The shortest distance between an atom of the substrate and one of the film.", "interface_dipole_eV": "How far joining raises the film's levels against the substrate's, from where a common vacuum level puts them."}, "search": ["the learned potential PET-MAD, with D3's dispersion, relaxed 32 placings, and has a work of separation of 0.97 J/m² for this one", "HfSiO₄ ends, before relaxing and in one cell of its face, in Hf, O₃ at 0.4 Å, SiO at 1.1 Å, SiO at 2.2 Å", "LiBr ends, before relaxing and in one cell of its face, in LiBr, LiBr at 2.7 Å"], "other_endings": [], "bonding": "shortest distance across 1.83 Å (Li–O, the film's atom first); contacts within 1.17 times their covalent radii and 0.7 Å of both atoms' shortest: Li–O 9.2 per nm² at 1.83–2.12 Å, Br–Hf 4.6 per nm² at 2.67–3.03 Å", "structure": {"cell_A": [[5.512, 0.0, 0.0], [-0.675, 15.814, 0.0], [0.0, 0.0, 53.76]], "symbols": "Hf O O O O Si Si O O O O Hf Hf O O O O Si Si O O O O Hf Hf O O O O Si Si O O O O Hf Hf O O O O Si Si O O O O Hf Hf O O O O Si Si O O O O Hf Hf O O O O Si Si O O O O Hf Hf O O O O Si Si O O O O Hf Hf O O O O Si Si O O O O Hf Hf O O O O Si Si O O O O Hf Hf O O O O Si Si O O O O Hf Hf O O O O Si Si O O O O Hf Hf O O O O Si Si O O O O Hf Hf O O O O Si Si O O O O Hf Hf O O O O Si Si O O O O Hf Hf O O O O Si Si O O O O Hf Li Br Li Br Li Br Li Br Li Br Li Br Li Br Li Br Li Br Li Br Li Br Li Br Li Br Li Br Li Br Li Br Li Br Li Br Li Br Li Br Li Br Li Br Li Br Li Br Li Br Li Br Li Br Li Br Li Br Li Br Li Br Li Br Li Br Li Br Li Br Li Br Li Br Li Br Li Br Li Br Li Br Li Br", "substrate_atoms": 180, "positions_from_the_learned_potential_A": [[4.5, 3.33, 7.08], [3.13, 4.77, 6.91], [-0.03, 1.6, 6.91], [2.88, 2.13, 7.37], [0.55, 4.49, 7.72], [0.28, 0.2, 7.65], [2.95, 2.19, 8.94], [4.29, 3.17, 9.09], [0.4, 0.3, 9.33], [1.69, 2.77, 9.75], [3.14, 0.81, 9.75], [0.31, 4.31, 10.04], [1.39, 1.03, 11.11], [-0.04, 2.54, 11.46], [4.03, 4.49, 11.46], [1.27, 5.02, 11.73], [2.86, 2.11, 12.22], [4.16, 3.08, 12.24], [1.41, 5.12, 13.34], [1.1, 0.81, 13.36], [4.3, 3.18, 13.85], [4.0, 0.39, 14.14], [1.55, 3.71, 14.14], [2.55, 1.89, 14.44], [5.31, 3.93, 15.55], [2.24, 0.15, 15.85], [0.8, 2.1, 15.85], [3.55, 2.63, 16.14], [1.25, 5.0, 16.63], [0.94, 0.69, 16.65], [3.69, 2.73, 17.75], [5.0, 3.7, 17.77], [1.08, 0.8, 18.26], [2.39, 3.28, 18.55], [3.83, 1.33, 18.55], [0.94, 4.77, 18.85], [2.08, 1.54, 19.96], [0.63, 3.03, 20.26], [4.7, 4.99, 20.26], [0.33, 0.24, 20.55], [3.53, 2.61, 21.04], [4.84, 3.58, 21.06], [0.47, 0.35, 22.16], [1.77, 1.31, 22.18], [4.96, 3.68, 22.68], [4.68, 0.89, 22.95], [2.21, 4.21, 22.95], [3.23, 2.41, 23.28], [0.43, 4.41, 24.4], [2.98, 0.69, 24.67], [1.46, 2.6, 24.66], [4.18, 3.15, 25.07], [0.4, 0.19, 25.33], [1.68, 1.22, 25.46], [4.34, 3.22, 26.72], [0.16, 4.21, 26.64], [1.76, 1.26, 27.06], [3.1, 3.88, 27.54], [4.63, 1.79, 27.41], [0.13, 0.1, 27.42], [0.6, 8.6, 7.08], [4.74, 10.04, 6.91], [1.58, 6.87, 6.91], [4.49, 7.4, 7.37], [2.16, 9.76, 7.72], [1.89, 5.48, 7.65], [4.57, 7.46, 8.94], [0.39, 8.45, 9.09], [2.02, 5.57, 9.33], [3.3, 8.04, 9.75], [4.75, 6.08, 9.75], [1.92, 9.58, 10.04], [3.0, 6.3, 11.11], [1.57, 7.81, 11.46], [0.13, 9.76, 11.46], [2.88, 10.29, 11.73], [4.47, 7.39, 12.22], [0.26, 8.35, 12.24], [3.02, 10.39, 13.34], [2.71, 6.08, 13.36], [0.4, 8.45, 13.85], [0.1, 5.66, 14.14], [3.16, 8.98, 14.14], [4.16, 7.16, 14.44], [1.41, 9.2, 15.55], [3.85, 5.42, 15.85], [2.41, 7.37, 15.85], [5.17, 7.9, 16.14], [2.86, 10.27, 16.63], [2.55, 5.96, 16.65], [-0.21, 8.0, 17.75], [1.1, 8.97, 17.77], [2.69, 6.07, 18.26], [4.0, 8.55, 18.55], [-0.07, 6.6, 18.55], [2.55, 10.04, 18.85], [3.69, 6.81, 19.96], [2.24, 8.31, 20.26], [0.8, 10.26, 20.26], [1.94, 5.51, 20.55], [5.15, 7.89, 21.04], [0.94, 8.85, 21.06], [2.08, 5.62, 22.16], [3.38, 6.58, 22.18], [1.06, 8.96, 22.68], [0.78, 6.17, 22.96], [3.82, 9.47, 22.94], [4.84, 7.65, 23.28], [2.06, 9.67, 24.35], [4.53, 5.93, 24.68], [3.08, 7.87, 24.67], [0.34, 8.41, 25.02], [1.92, 5.49, 25.4], [3.22, 6.47, 25.48], [0.44, 8.48, 26.66], [1.76, 9.46, 26.72], [3.3, 6.57, 27.07], [4.63, 9.11, 27.36], [0.61, 7.07, 27.43], [1.65, 5.34, 27.55], [2.21, 13.87, 7.08], [0.84, 15.31, 6.91], [3.19, 12.14, 6.91], [0.59, 12.67, 7.37], [3.77, 15.03, 7.72], [3.5, 10.75, 7.65], [0.67, 12.73, 8.94], [2.0, 13.72, 9.09], [3.63, 10.84, 9.33], [4.91, 13.31, 9.75], [0.85, 11.35, 9.75], [3.53, 14.85, 10.04], [4.61, 11.57, 11.11], [3.19, 13.08, 11.46], [1.74, 15.03, 11.46], [4.49, 15.56, 11.73], [0.57, 12.66, 12.22], [1.87, 13.62, 12.24], [4.63, 15.66, 13.34], [4.32, 11.35, 13.36], [2.01, 13.72, 13.85], [1.71, 10.93, 14.14], [4.77, 14.25, 14.14], [0.26, 12.43, 14.44], [3.02, 14.47, 15.55], [-0.05, 10.69, 15.85], [4.02, 12.64, 15.85], [1.27, 13.17, 16.14], [4.47, 15.54, 16.63], [4.16, 11.24, 16.65], [1.41, 13.27, 17.75], [2.71, 14.24, 17.77], [4.3, 11.34, 18.26], [0.1, 13.82, 18.55], [1.55, 11.87, 18.55], [4.16, 15.31, 18.85], [-0.21, 12.08, 19.96], [3.85, 13.58, 20.26], [2.41, 15.53, 20.26], [3.55, 10.79, 20.55], [1.25, 13.16, 21.04], [2.55, 14.12, 21.06], [3.69, 10.89, 22.16], [5.0, 11.85, 22.18], [2.68, 14.22, 22.67], [2.39, 11.44, 22.95], [-0.08, 14.74, 22.93], [0.94, 12.93, 23.27], [3.69, 14.97, 24.33], [0.67, 11.21, 24.7], [4.69, 13.13, 24.66], [1.89, 13.79, 25.0], [3.57, 10.75, 25.35], [4.86, 11.74, 25.47], [2.13, 13.81, 26.61], [3.49, 14.72, 26.61], [4.92, 11.82, 27.08], [1.01, 14.43, 27.63], [2.27, 12.33, 27.2], [3.28, 10.58, 27.47], [5.0, 11.63, 46.61], [4.89, 14.26, 46.85], [4.9, 14.26, 44.14], [5.0, 11.62, 44.05], [2.13, 14.26, 41.35], [4.89, 14.26, 41.35], [4.89, 14.26, 38.61], [2.13, 14.26, 38.61], [2.13, 14.26, 35.86], [4.89, 14.26, 35.86], [4.87, 14.18, 33.26], [2.1, 14.25, 32.98], [1.81, 14.88, 29.42], [4.5, 14.81, 29.86], [5.45, 1.09, 46.61], [5.34, 3.72, 46.85], [5.35, 3.71, 44.14], [5.45, 1.07, 44.05], [2.58, 3.72, 41.35], [5.34, 3.72, 41.35], [5.34, 3.72, 38.61], [2.58, 3.72, 38.61], [2.58, 3.72, 35.86], [5.34, 3.72, 35.86], [-0.14, 3.85, 33.29], [2.61, 3.71, 33.15], [3.21, 3.57, 29.47], [0.17, 3.96, 29.77], [2.13, 14.27, 46.61], [2.69, 1.09, 46.85], [2.71, 1.08, 44.14], [2.13, 14.25, 44.05], [5.45, 1.08, 41.35], [2.69, 1.08, 41.35], [2.69, 1.08, 38.61], [5.45, 1.08, 38.61], [5.45, 1.08, 35.86], [2.69, 1.08, 35.86], [2.68, 1.1, 33.09], [5.42, 1.1, 33.12], [0.05, 1.6, 30.67], [2.6, 1.31, 30.4], [5.22, 6.36, 46.61], [5.11, 8.99, 46.85], [5.13, 8.99, 44.14], [5.23, 6.34, 44.05], [2.35, 8.99, 41.35], [5.11, 8.99, 41.35], [5.11, 8.99, 38.61], [2.35, 8.99, 38.61], [2.35, 8.99, 35.86], [5.11, 8.99, 35.86], [5.07, 8.96, 32.98], [2.36, 8.97, 33.18], [2.04, 8.6, 30.73], [5.12, 8.81, 30.47], [2.58, 3.72, 46.61], [2.47, 6.36, 46.85], [2.48, 6.35, 44.14], [2.58, 3.71, 44.05], [5.22, 6.35, 41.35], [2.47, 6.35, 41.35], [2.47, 6.35, 38.61], [5.22, 6.35, 38.61], [5.22, 6.35, 35.86], [2.47, 6.35, 35.86], [2.51, 6.27, 33.25], [-0.27, 6.33, 33.2], [4.4, 7.32, 28.42], [2.66, 6.18, 30.02], [2.36, 9.0, 46.61], [2.24, 11.63, 46.85], [2.26, 11.62, 44.14], [2.36, 8.98, 44.05], [5.0, 11.62, 41.35], [2.24, 11.62, 41.35], [2.24, 11.62, 38.61], [5.0, 11.62, 38.61], [5.0, 11.62, 35.86], [2.24, 11.62, 35.86], [2.24, 11.63, 33.25], [4.99, 11.65, 33.11], [0.66, 12.43, 28.25], [2.42, 11.09, 29.93]], "relaxed_positions_A": [[4.5, 3.33, 7.08], [3.13, 4.77, 6.91], [-0.03, 1.6, 6.91], [2.88, 2.13, 7.37], [0.55, 4.49, 7.72], [0.28, 0.2, 7.65], [2.95, 2.19, 8.94], [4.29, 3.17, 9.09], [0.4, 0.3, 9.33], [1.69, 2.77, 9.75], [3.14, 0.81, 9.75], [0.31, 4.31, 10.04], [1.39, 1.03, 11.11], [-0.04, 2.54, 11.46], [4.03, 4.49, 11.46], [1.27, 5.02, 11.73], [2.86, 2.11, 12.22], [4.16, 3.08, 12.24], [1.41, 5.12, 13.34], [1.1, 0.81, 13.36], [4.3, 3.18, 13.85], [4.0, 0.39, 14.14], [1.55, 3.71, 14.14], [2.55, 1.89, 14.44], [5.31, 3.93, 15.55], [2.24, 0.15, 15.85], [0.8, 2.1, 15.85], [3.55, 2.63, 16.14], [1.25, 5.0, 16.63], [0.94, 0.69, 16.65], [3.69, 2.73, 17.75], [5.0, 3.7, 17.77], [1.08, 0.8, 18.26], [2.39, 3.28, 18.55], [3.83, 1.33, 18.55], [0.94, 4.77, 18.85], [2.08, 1.54, 19.96], [0.63, 3.03, 20.26], [4.7, 4.99, 20.26], [0.33, 0.24, 20.55], [3.53, 2.61, 21.04], [4.84, 3.58, 21.06], [0.47, 0.35, 22.16], [1.77, 1.31, 22.18], [4.96, 3.68, 22.68], [4.68, 0.89, 22.94], [2.21, 4.21, 22.95], [3.23, 2.41, 23.28], [0.43, 4.41, 24.39], [2.98, 0.69, 24.67], [1.46, 2.6, 24.66], [4.18, 3.14, 25.07], [0.4, 0.19, 25.33], [1.68, 1.22, 25.46], [4.34, 3.22, 26.72], [0.16, 4.21, 26.64], [1.75, 1.26, 27.05], [3.1, 3.88, 27.53], [4.62, 1.79, 27.42], [0.13, 0.1, 27.41], [0.6, 8.6, 7.08], [4.74, 10.04, 6.91], [1.58, 6.87, 6.91], [4.49, 7.4, 7.37], [2.16, 9.76, 7.72], [1.89, 5.48, 7.65], [4.57, 7.46, 8.94], [0.39, 8.45, 9.09], [2.02, 5.57, 9.33], [3.3, 8.04, 9.75], [4.75, 6.08, 9.75], [1.92, 9.58, 10.04], [3.0, 6.3, 11.11], [1.57, 7.81, 11.46], [0.13, 9.76, 11.46], [2.88, 10.29, 11.73], [4.47, 7.39, 12.22], [0.26, 8.35, 12.24], [3.02, 10.39, 13.34], [2.71, 6.08, 13.36], [0.4, 8.45, 13.85], [0.1, 5.66, 14.14], [3.16, 8.98, 14.14], [4.16, 7.16, 14.44], [1.41, 9.2, 15.55], [3.85, 5.42, 15.85], [2.41, 7.37, 15.85], [5.17, 7.9, 16.14], [2.86, 10.27, 16.63], [2.55, 5.96, 16.65], [-0.21, 8.0, 17.75], [1.1, 8.97, 17.77], [2.69, 6.07, 18.26], [4.0, 8.55, 18.55], [-0.07, 6.6, 18.55], [2.55, 10.04, 18.85], [3.69, 6.81, 19.96], [2.24, 8.31, 20.26], [0.8, 10.26, 20.26], [1.94, 5.51, 20.55], [5.15, 7.89, 21.04], [0.94, 8.85, 21.06], [2.08, 5.62, 22.16], [3.38, 6.58, 22.18], [1.07, 8.96, 22.68], [0.77, 6.17, 22.95], [3.82, 9.47, 22.94], [4.84, 7.65, 23.28], [2.06, 9.67, 24.35], [4.52, 5.93, 24.68], [3.08, 7.88, 24.67], [0.34, 8.41, 25.02], [1.92, 5.49, 25.4], [3.22, 6.48, 25.48], [0.43, 8.48, 26.66], [1.76, 9.46, 26.73], [3.29, 6.57, 27.07], [4.62, 9.1, 27.36], [0.6, 7.07, 27.42], [1.65, 5.34, 27.55], [2.21, 13.87, 7.08], [0.84, 15.31, 6.91], [3.19, 12.14, 6.91], [0.59, 12.67, 7.37], [3.77, 15.03, 7.72], [3.5, 10.75, 7.65], [0.67, 12.73, 8.94], [2.0, 13.72, 9.09], [3.63, 10.84, 9.33], [4.91, 13.31, 9.75], [0.85, 11.35, 9.75], [3.53, 14.85, 10.04], [4.61, 11.57, 11.11], [3.19, 13.08, 11.46], [1.74, 15.03, 11.46], [4.49, 15.56, 11.73], [0.57, 12.66, 12.22], [1.87, 13.62, 12.24], [4.63, 15.66, 13.34], [4.32, 11.35, 13.36], [2.01, 13.72, 13.85], [1.71, 10.93, 14.14], [4.77, 14.25, 14.14], [0.26, 12.43, 14.44], [3.02, 14.47, 15.55], [-0.05, 10.69, 15.85], [4.02, 12.64, 15.85], [1.27, 13.17, 16.14], [4.47, 15.54, 16.63], [4.16, 11.24, 16.65], [1.41, 13.27, 17.75], [2.71, 14.24, 17.77], [4.3, 11.34, 18.26], [0.1, 13.82, 18.55], [1.55, 11.87, 18.55], [4.16, 15.31, 18.85], [-0.21, 12.08, 19.96], [3.85, 13.58, 20.26], [2.41, 15.53, 20.26], [3.55, 10.79, 20.55], [1.25, 13.16, 21.04], [2.55, 14.12, 21.06], [3.69, 10.89, 22.16], [5.0, 11.85, 22.18], [2.68, 14.22, 22.67], [2.38, 11.43, 22.95], [-0.08, 14.74, 22.92], [0.94, 12.93, 23.28], [3.69, 14.97, 24.33], [0.66, 11.21, 24.7], [4.69, 13.13, 24.66], [1.89, 13.79, 25.0], [3.56, 10.75, 25.35], [4.85, 11.74, 25.47], [2.13, 13.81, 26.61], [3.49, 14.72, 26.6], [4.92, 11.82, 27.08], [1.02, 14.43, 27.63], [2.27, 12.33, 27.19], [3.28, 10.58, 27.48], [5.0, 11.63, 46.66], [4.89, 14.26, 46.9], [4.9, 14.25, 44.18], [5.0, 11.61, 44.09], [2.13, 14.26, 41.39], [4.88, 14.26, 41.39], [4.88, 14.26, 38.65], [2.13, 14.26, 38.65], [2.13, 14.26, 35.9], [4.88, 14.26, 35.9], [4.87, 14.18, 33.29], [2.1, 14.25, 33.0], [1.84, 14.89, 29.4], [4.5, 14.8, 29.86], [5.45, 1.08, 46.66], [5.34, 3.72, 46.9], [5.35, 3.71, 44.18], [5.45, 1.07, 44.09], [2.58, 3.71, 41.39], [5.33, 3.71, 41.39], [5.33, 3.71, 38.65], [2.58, 3.71, 38.65], [2.58, 3.71, 35.9], [5.33, 3.71, 35.9], [-0.14, 3.84, 33.32], [2.6, 3.71, 33.18], [3.22, 3.52, 29.43], [0.17, 3.95, 29.79], [2.13, 14.26, 46.66], [2.69, 1.08, 46.9], [2.71, 1.07, 44.18], [2.13, 14.25, 44.09], [5.45, 1.08, 41.39], [2.69, 1.08, 41.39], [2.69, 1.08, 38.65], [5.45, 1.08, 38.65], [5.45, 1.08, 35.9], [2.69, 1.08, 35.9], [2.68, 1.1, 33.13], [5.42, 1.1, 33.14], [0.05, 1.58, 30.7], [2.6, 1.3, 30.42], [5.22, 6.35, 46.66], [5.11, 8.99, 46.9], [5.13, 8.98, 44.18], [5.23, 6.34, 44.09], [2.35, 8.98, 41.39], [5.11, 8.98, 41.39], [5.11, 8.98, 38.65], [2.35, 8.98, 38.65], [2.35, 8.98, 35.9], [5.11, 8.98, 35.9], [5.07, 8.96, 33.01], [2.36, 8.96, 33.19], [2.09, 8.62, 30.72], [5.13, 8.81, 30.47], [2.58, 3.72, 46.66], [2.47, 6.35, 46.9], [2.48, 6.35, 44.18], [2.58, 3.7, 44.09], [5.22, 6.35, 41.39], [2.47, 6.35, 41.39], [2.47, 6.35, 38.65], [5.22, 6.35, 38.65], [5.22, 6.35, 35.9], [2.47, 6.35, 35.9], [2.5, 6.27, 33.27], [-0.27, 6.33, 33.22], [4.4, 7.32, 28.42], [2.65, 6.17, 30.02], [2.35, 8.99, 46.66], [2.24, 11.62, 46.9], [2.26, 11.62, 44.18], [2.36, 8.98, 44.09], [5.0, 11.62, 41.39], [2.24, 11.62, 41.39], [2.24, 11.62, 38.65], [5.0, 11.62, 38.65], [5.0, 11.62, 35.9], [2.24, 11.62, 35.9], [2.24, 11.63, 33.26], [4.99, 11.65, 33.12], [0.66, 12.44, 28.26], [2.42, 11.13, 29.95]], "largest_force_eV_per_A": 0.025}, "notes_on_the_results": {"warnings": ["The joined cell has rearranged, moving an atom of Li in LiBr by 2.6 Å, and another search could end elsewhere.", "The crystals have begun to react or mix, and the values include that. These atoms have lost at least half of their shortest bonds to their own crystal, and are bonded to the other: 2 Li of LiBr (from Br to O)."]}, "run_times": ["structure search with the learned potential PET-MAD and D3 (264 atoms): 774 s on 16 vCPUs (AMD EPYC).", "r²SCAN+rVV10 potentials and edges of a bulk crystal in our DFT code, 2 runs (2 to 12 atoms): 5 to 7 s each on 16 vCPUs (AMD EPYC).", "HSE06 band edges of a bulk crystal in our DFT code, 2 runs (2 to 12 atoms): 5 to 29 s each on 16 vCPUs (AMD EPYC, Intel Xeon).", "r²SCAN+rVV10 relaxation of a slab in our DFT code, 3 runs (84 to 264 atoms): 30 to 452 s each on 16 vCPUs (AMD EPYC).", "r²SCAN+rVV10 single point of a slab in our DFT code, 3 runs (84 to 264 atoms): 33 to 538 s each on 16 vCPUs (AMD EPYC, Intel Xeon)."]}